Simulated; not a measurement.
{"series": "Adsorption of the compounds MCl4 on bare tetragonal SrTiO₃(001), TiO₂-ended", "what_changes": "the central atom M", "about": "These values are gathered from the members' own records, and the series may have further members that aren't given here. A pair of members is compared in the methods that have both. The methods disagree on it if two put it in opposite orders, each by more than any stated margin, and it's otherwise too close to tell if one is within that margin. Signs are counted likewise. A percentage is null where the mean size is within the margin. Agreement between methods doesn't show that they're right.", "quantities": [{"quantity": "adsorption energy, in eV", "methods_and_checks": ["Plane-wave PAW DFT, with one adsorbate in a periodic slab's cell. A learned potential proposed the poses, r²SCAN+rVV10 relaxed the best, and the other functionals took its lowest structure, which they relaxed again on metals and left as it was elsewhere, so another form may be lower in them. Each value is for the lowest structure found in which the adsorbate stays whole, counted from the clean slab and the free adsorbate, and is negative for binding. A member that reacted in every start, or in effect in its lowest structure, is missing. Reactions weren't searched for and no barrier was calculated, so a member with no remark on a lower product may be only metastable too. Members can also differ in their cell, as each one's coverage shows, and unlike surfaces in their slab's thickness and in how fully they're ended."], "members": [{"member": "SiCl4", "note": "0.8 per nm²; Cl bonded to the surface's Ti at 2.42 Å; the search also met a lower product of a reaction, at -3.35 eV in r²SCAN+rVV10; its class is unchecked against measurements", "r²SCAN+rVV10": -2.14, "rev-vdW-DF2": -1.85, "RPBE-D3": -1.75, "HSE06-D3": -2.57, "ωB97M-V": -2.27}, {"member": "TiCl4", "note": "0.8 per nm²; Ti bonded to the surface's O at 1.75 Å, with 2 Ti–Cl bonds much stretched, with 3 Sr–O and 2 Ti–O bonds of the slab opened; the search also met a lower product of a reaction, at -4.47 eV in r²SCAN+rVV10; its class is unchecked against measurements; its own record has a doubt", "r²SCAN+rVV10": -3.19, "rev-vdW-DF2": -2.74, "RPBE-D3": -2.73, "HSE06-D3": -3.79, "ωB97M-V": -3.41}, {"member": "ZrCl4", "note": "0.8 per nm²; Zr bonded to the surface's Sr at 3.18 Å; its class is unchecked against measurements", "r²SCAN+rVV10": -5.4, "rev-vdW-DF2": -4.74, "RPBE-D3": -4.11, "HSE06-D3": -5.91, "ωB97M-V": -5.61}, {"member": "HfCl4", "note": "0.8 per nm²; Hf bonded to the surface's Sr at 3.17 Å; its class is unchecked against measurements", "r²SCAN+rVV10": -5.33, "rev-vdW-DF2": -4.65, "RPBE-D3": -3.98, "HSE06-D3": -5.79, "ωB97M-V": -5.53}], "agreement": {"margin": 0.05, "all methods": {"on_each_member's_sign": {"agree": 4, "disagree": 0}, "on_each_pair's_order": {"agree": 6, "disagree": 0}}, "rev-vdW-DF2 against r²SCAN+rVV10": {"on_each_member's_sign": {"agree": 4, "disagree": 0}, "on_each_pair's_order": {"agree": 6, "disagree": 0}, "mean_difference": 0.52, "mean_absolute_difference_as_percent_of_the_mean_size": 13.0, "mean_absolute_difference_in_changes_between_members_as_percent_of_their_mean_size": 11.6}, "RPBE-D3 against r²SCAN+rVV10": {"on_each_member's_sign": {"agree": 4, "disagree": 0}, "on_each_pair's_order": {"agree": 6, "disagree": 0}, "mean_difference": 0.873, "mean_absolute_difference_as_percent_of_the_mean_size": 21.7, "mean_absolute_difference_in_changes_between_members_as_percent_of_their_mean_size": 31.1}, "HSE06-D3 against r²SCAN+rVV10": {"on_each_member's_sign": {"agree": 4, "disagree": 0}, "on_each_pair's_order": {"agree": 6, "disagree": 0}, "mean_difference": -0.5, "mean_absolute_difference_as_percent_of_the_mean_size": 12.5, "mean_absolute_difference_in_changes_between_members_as_percent_of_their_mean_size": 4.7}, "ωB97M-V against r²SCAN+rVV10": {"on_each_member's_sign": {"agree": 4, "disagree": 0}, "on_each_pair's_order": {"agree": 6, "disagree": 0}, "mean_difference": -0.19, "mean_absolute_difference_as_percent_of_the_mean_size": 4.7, "mean_absolute_difference_in_changes_between_members_as_percent_of_their_mean_size": 2.3}}}]}